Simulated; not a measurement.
{"formula": "Mg2AgAl3", "space_group": "P6_3/mmc", "property": "Bader charges", "method": {"name": "r²SCAN, with Bader's analysis of the density", "program": "our DFT code", "known_error": "In our tests on over 100 crystals, our DFT code's and VASP's mean charges of an element differed by 0.01 e in the median, and by about 0.3 e at most, in perchlorates, where our DFT code's match a calculation with all the electrons."}, "notes": ["A Bader charge is not an oxidation state: in a salt it's usually smaller, and in an alloy it also counts how the atoms share the space.", "Our own script averages the atoms' charges, and gives any maximum of the density on a bond between two like atoms of a non-metal or metalloid to those atoms.", "Electrons between the atoms, as in an electride, count as an atom's unless the density has a maximum there."], "values": {"mean_charges_e": {"Mg": 1.55, "Ag": -2.43, "Al": -0.22}, "mean_basin_volumes_Å3": {"Mg": 6.9, "Ag": 32.0, "Al": 20.8}}, "structure": {"cell": {"a": 5.399, "c": 8.582}, "sites": [["Mg", "4f", "1/3", "2/3", 0.0656], ["Ag", "2a", 0, 0, 0], ["Al", "6h", 0.8289, 0.6578, 0.25]], "relaxed_in": "r²SCAN", "starting_structure": "a guess, made by putting other elements into another crystal's structure, and relaxing or resizing it with learned potentials"}, "ground_state": {"method": "r²SCAN", "program": "our DFT code", "energy_above_hull_meV_per_atom": 8, "magnetic_order": "none"}, "run_times": {"this_property": ["Our DFT code, r²SCAN single point with Bader charges (12 atoms, 486 k-points): 30 s on 4 vCPUs (AMD EPYC)."]}}